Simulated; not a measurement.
{"formula": "Li5GeP3", "space_group": "P2_1/c", "property": "Bader charges", "method": {"name": "r²SCAN, with Bader's analysis of the density", "program": "our DFT code", "known_error": "In our tests on over 100 crystals, our DFT code's and VASP's mean charges of an element differed by 0.01 e in the median, and by about 0.3 e at most, in perchlorates, where our DFT code's match a calculation with all the electrons."}, "notes": ["Sites are numbered by element in the order of the structure's list, and are given only where an element's atoms differ by 0.05 e or more.", "A Bader charge is not an oxidation state: in a salt it's usually smaller, and in an alloy it also counts how the atoms share the space.", "Our own script averages the atoms' charges, and gives any maximum of the density on a bond between two like atoms of a non-metal or metalloid to those atoms.", "The remaining notes are on the crystal's structure and ground state.", "The gap in r²SCAN is typically 20 to 30% too narrow, by our tests."], "structure": {"cell": {"a": 7.312, "b": 6.67, "c": 13.767, "beta": 121.37}, "sites": [["Li", "4e", 0.0072, 0.1618, 0.0817], ["Li", "4e", 0.1109, 0.5157, 0.2654], ["Li", "4e", 0.244, 0.5453, 0.0924], ["Li", "4e", 0.3102, 0.6147, 0.7447], ["Li", "4e", 0.4125, 0.0758, 0.1034], ["Ge", "4e", 0.3372, 0.1561, 0.4083], ["P", "4e", 0.0493, 0.2176, 0.9137], ["P", "4e", 0.3246, 0.7005, 0.9253], ["P", "4e", 0.3631, 0.2326, 0.7572]], "relaxed_in": "r²SCAN", "starting_structure": "a guess, made by putting other elements into another crystal's structure, and relaxing or resizing it with learned potentials"}, "values": {"mean_charges_e": {"Li": 0.87, "Ge": 0.64, "P": -1.67}, "charges_of_unlike_sites_e": {"P1": -1.79, "P2": -1.4, "P3": -1.82}, "mean_basin_volumes_Å3": {"Li": 3.8, "Ge": 16.3, "P": 36.1}}, "ground_state": {"method": "r²SCAN", "program": "our DFT code", "energy_above_hull_meV_per_atom": 19, "magnetic_order": "none"}, "notes_on_the_results": {"notes": ["The remaining notes are on the crystal's structure and ground state.", "The crystal lies 19 meV per atom above another structure of this formula, one from our own calculations in space group C2/m."]}, "run_times": {"this_property": ["Our DFT code, r²SCAN single point with Bader charges (36 atoms, 72 k-points): 28 s on 16 vCPUs (Intel Xeon)."]}}